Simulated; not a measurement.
{"property": "nucleation of a metal on a surface: a small cluster, flat against heaped", "metal": "Au", "atoms": 3, "substrate": "α-cristobalite SiO₂(101) with 4.9 single silanols per nm²", "series": ["Au clusters on α-cristobalite SiO₂(101) with 4.9 single silanols per nm², by the number of atoms", "Clusters of 3 atoms on α-cristobalite SiO₂(101) with 4.9 single silanols per nm², by the metal", "Clusters of 3 Au atoms, by the substrate"], "slab": "The slab was cut from the bulk crystal, with two sheets of tetrahedra. Its lowest layers are held at the bulk's places, and their cut bonds are capped with H. Its top was annealed with the learned potential PET-MAD-S 1.6, and r²SCAN+rVV10 then chose among several forms. Its cell has 112 atoms.", "method": "Plane-wave PAW DFT, with a dipole correction, a 2×2 k-mesh and 0.03 eV of Gaussian smearing, from which the energies are extrapolated to none. r²SCAN+rVV10 (cutoff 570 eV) chose the structures. PBEsol (510 eV) and rev-vdW-DF2 (510 eV) relaxed those again wherever they give a value, with no wider search. All are on r²SCAN+rVV10's lattice. In the DFT code each final energy had a search for lower electronic states with collinear spins, which doesn't try every magnetic order. There is no spin–orbit, zero-point or thermal term, and no vibrations were calculated. The free atom is in each method's lowest state, which needn't be the real atom's.", "search": "The learned potentials PET-MAD-S v1.6.0 and PET-OMat-S v1.0.0 (with D3) and a third one relaxed 390 random, grown and altered starts, and any that split or came within 4.3 Å of its periodic image was dropped. r²SCAN+rVV10 at 450 eV on a 1×1 k-mesh shifted off Γ began to relax 18 of their low structures, and went on with 8, of which 4 had the full settings. A potential also chose some of the relaxations' steps, but every structure here ends on DFT's own forces (at most 0.06 eV/Å, or 0.08 in the other relaxed methods).", "definitions": "A cluster is heaped if an atom sits on top of others, or stands over 1.2 Å above one and clearly further from the slab, so an upright one counts. Any other is called flat, and can be tilted, puckered or even three-dimensional. Either may be a saddle. One under which a bond of the slab has parted counts apart, as reacted. Reactions, alloying and defects weren't searched for. But for their difference, the energies are of the lower of flat and heaped, and a positive binding is a gain.", "known_errors": "This method missed our own marks against measurements. In r²SCAN+rVV10, dimers' binding on metals had a median error of 47% (0.09 eV; always guessing the measured median gives 34%), too strong in 6 of 14, with the right sign in 10 of 11 changes over 0.1 eV. Lone atoms' binding, nearly all on metals, had a median error of 26% (0.53 eV; always guessing the measured median gives 15%), too strong in 21 of 26, with the right sign in 48 of 62 changes over 0.1 eV. Whether the flat cluster of six is the lower gave the observed wetting in 50 of 59 pairs, and wrongly said 'wets' in 9 and 'does not wet' in 0, while guessing that metals alone are wetted gets 50. No nitride, silica or passivated face was among these. A search of twice the effort from another seed, on 25 random pairs of this sort, ended over 0.1 eV lower for 8 of 129 structures and as much higher for 1 (by at most 1.2 eV, or 11% of that one's binding against free atoms). It found 6 forms that the first hadn't, and missed 3. With a denser mesh (and a metal one layer thicker) or a wider sheet, the binding per atom of 12 clusters of four against free atoms moved by at most 0.09 eV (2%). Heaped less flat moved by at most 0.11 eV (10% of its mean size), but for one case whose new search missed the lowest heap, by 2.0 eV.", "doubts": ["Some of these results are doubtful; see the notes after them."], "note": "Its flat form's atoms differ in height by 1.3 Å, so that form isn't a level layer.", "energies_eV": {"heaped less flat, for the whole cluster (positive if flat is lower)": {"r²SCAN+rVV10": -0.05, "PBEsol": -0.24, "rev-vdW-DF2": -0.1}, "binding per atom, against lone adatoms": {"r²SCAN+rVV10": 1.29, "PBEsol": 1.34, "rev-vdW-DF2": 1.25}, "binding of the last atom, against a lone adatom": {"r²SCAN+rVV10": 1.11, "PBEsol": 1.09, "rev-vdW-DF2": 0.99}, "energy per atom over the bulk metal": {"r²SCAN+rVV10": 1.99, "PBEsol": 1.94, "rev-vdW-DF2": 1.76}, "binding per atom, against free atoms": {"r²SCAN+rVV10": 1.83, "PBEsol": 1.79, "rev-vdW-DF2": 1.61}}, "agreement_on_the_sign": {"heaped less flat, for the whole cluster (positive if flat is lower)": "too close to tell, as a value is within 0.05 eV of zero", "binding per atom, against lone adatoms": "all 3 methods agree"}, "structures_in_r²SCAN+rVV10": {"surface_cell_ang": [[12.86, 0.0], [-2.05, 12.69]], "flat": {"shape": "planar", "raised_atoms": 0, "distances_between_neighbours_ang": [2.51, 2.53], "each_atom's_nearest_in_the_slab_ang": ["O 2.54, H 2.83, H 2.90", "H 2.53", "O 2.26"], "heights_over_the_clean_slab's_highest_atom_but_H_ang": [0.58, 1.92, 0.95], "largest_move_of_a_slab_atom_but_H_ang": 0.33, "bader_charge_e": -0.06, "atoms'_Hirshfeld_moments_muB": [0.3, 0.3, 0.2], "moment_of_the_cell_muB": 1.0, "highest_filled_and_lowest_empty_level_on_the_mesh_from_the_vacuum_eV": [-5.18, -4.54], "binding_within_the_cluster_lifted_off_and_frozen_eV": 3.98, "binding_of_that_frozen_cluster_to_the_slab_eV": 1.47, "distance_to_its_periodic_image_ang": 8.5, "atoms_from_its_middle_ang": ["Au -2.15 0.46 -0.57", "Au -0.07 -0.06 0.77", "Au 2.22 -0.40 -0.20"], "nearest_slab_atoms_ang": ["O 4.09 -0.86 -1.36", "H 0.26 1.93 -0.76", "O -3.68 1.24 -2.45", "H 4.95 -0.61 -1.00", "H -4.74 -0.84 -0.61", "O -1.23 1.38 -3.43", "O 1.12 0.42 -3.06", "O 2.47 -1.77 -3.25", "Si -2.70 2.03 -3.49", "O -5.40 -0.31 -1.07", "O 0.37 2.52 -1.53"]}, "heaped": {"shape": "planar", "raised_atoms": 1, "distances_between_neighbours_ang": [2.6, 2.61, 2.68], "each_atom's_nearest_in_the_slab_ang": ["H 2.51", "O 2.18", "H 2.52, H 2.57"], "heights_over_the_clean_slab's_highest_atom_but_H_ang": [1.65, 0.95, 2.55], "largest_move_of_a_slab_atom_but_H_ang": 0.41, "bader_charge_e": -0.02, "atoms'_Hirshfeld_moments_muB": [0.4, 0.1, 0.4], "moment_of_the_cell_muB": 1.0, "highest_filled_and_lowest_empty_level_on_the_mesh_from_the_vacuum_eV": [-5.02, -4.04], "binding_within_the_cluster_lifted_off_and_frozen_eV": 3.97, "binding_of_that_frozen_cluster_to_the_slab_eV": 1.53, "distance_to_its_periodic_image_ang": 10.4, "atoms_from_its_middle_ang": ["Au -1.37 -0.69 -0.07", "Au 1.14 -0.58 -0.77", "Au 0.23 1.27 0.83"], "nearest_slab_atoms_ang": ["O 2.75 -1.43 -1.95", "H -1.12 1.49 -1.29", "H 1.69 2.05 -1.13", "H 3.67 -1.22 -1.70", "O -0.45 -0.12 -3.59", "O 2.52 2.28 -1.58", "O -1.16 2.03 -2.10", "Si 2.47 -1.96 -3.50", "O 0.91 -2.29 -3.67"]}}, "lone_adatom": {"binding_against_the_free_atom_eV": {"r²SCAN+rVV10": 0.55, "PBEsol": 0.45, "rev-vdW-DF2": 0.37}, "in_r²SCAN+rVV10": {"each_atom's_nearest_in_the_slab_ang": ["H 2.28, O 2.34, H 2.49"], "heights_over_the_clean_slab's_highest_atom_but_H_ang": [1.41], "largest_move_of_a_slab_atom_but_H_ang": 0.49, "bader_charge_e": -0.01, "atoms'_Hirshfeld_moments_muB": [0.8], "moment_of_the_cell_muB": 1.0, "highest_filled_and_lowest_empty_level_on_the_mesh_from_the_vacuum_eV": [-6.17, -4.77]}}, "free_atom's_unpaired_electrons": {"r²SCAN+rVV10": 1.0, "PBEsol": 1.0, "rev-vdW-DF2": 1.0, "HSE06+D3(BJ)": 1.0}, "bulk_metal_cohesive_energy_eV": {"r²SCAN+rVV10": 3.82, "PBEsol": 3.73, "rev-vdW-DF2": 3.37}, "clean_slab_in_r²SCAN+rVV10": {"band_edges_from_the_vacuum_on_a_2x2_mesh_through_Gamma_eV": [-8.31, -1.59]}, "other_runs": "Those of the lone adatom, the clean slab and the other references are in this pair's record of two atoms, and each smaller cluster's in its own.", "notes_on_the_results": {"doubts": ["Under the flat cluster of 2, a slab atom over 4.5 Å away moved by 1.2 Å, so its energy may include a change of the surface itself."]}, "run_times": ["relaxations with a learned potential, and not DFT, 4 runs (115 atoms): 1 to 32 s each on one shared H100.", "search for a cluster's structures on the learned potential PET-MAD-S v1.6.0 (115 atoms): 1,178 s on 8 vCPUs (AMD EPYC).", "search for a cluster's structures on the learned potential PET-OMat-S v1.0.0 (115 atoms): 895 s on 8 vCPUs (Intel Xeon).", "r²SCAN+rVV10 points of a first look at a cluster, in the DFT code, 10 runs (115 atoms): 78 to 205 s each on 8 vCPUs (AMD EPYC, Intel Xeon).", "r²SCAN+rVV10 points of a first look at a cluster (first steps chosen on PET-MAD-S v1.6.0, corrected to them), in the DFT code, 4 runs (115 atoms): 122 to 207 s each on 8 vCPUs (AMD EPYC, Intel Xeon).", "r²SCAN+rVV10 points of a first look at a cluster (first steps chosen on PET-OMat-S v1.0.0, corrected to them), in the DFT code, 4 runs (115 atoms): 87 to 160 s each on 8 vCPUs (AMD EPYC, Intel Xeon).", "r²SCAN+rVV10 points that relax a cluster, in the DFT code, 8 runs (115 atoms): 123 to 292 s each on 8 vCPUs (AMD EPYC, Intel Xeon).", "r²SCAN+rVV10 points that relax a cluster, with the search for lower states, in the DFT code, 4 runs (115 atoms): 373 to 678 s each on 16 vCPUs (AMD EPYC, Intel Xeon).", "PBEsol points that relax a cluster, with the search for lower states, in the DFT code, 2 runs (115 atoms): 164 to 260 s each on 16 vCPUs (AMD EPYC).", "rev-vdW-DF2 points that relax a cluster, with the search for lower states, in the DFT code, 2 runs (115 atoms): 270 to 428 s each on 16 vCPUs (Intel Xeon).", "r²SCAN+rVV10 single points of a cluster lifted off its slab, with the search for lower states, in the DFT code, 2 runs (3 atoms): 66 to 137 s each on 8 vCPUs (AMD EPYC, Intel Xeon)."]}